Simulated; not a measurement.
{"series": "The 180° wall on (100), with the tetragonal pattern reversed and the polar layers in register, moving so that the threefold oxygens pass through the cations' plane, into the next tetrahedron along c, with Al in place of a cation paired with a vacancy of O, with a charge of +1, at (0, 0, 0) and (−0.25, −0.25, 0.25) of the non-polar parent's cell, in a supercell of 192 sites", "what_changes": "the crystal", "about": "These values are gathered from the members' own records, and the series may have further members that aren't given here. A pair of members is compared in the methods that have both. The methods disagree on it if two put it in opposite orders, each by more than any stated margin, and it's otherwise too close to tell if one is within that margin. Signs are counted likewise. A percentage is null where the mean size is within the margin. Agreement between methods doesn't show that they're right.", "quantities": [{"quantity": "the defect's binding energy to the wall, in eV", "methods_and_checks": ["Plane-wave PAW DFT at 0 K in the DFT code. The structures are r²SCAN+rVV10's, and the other methods are single points on those, scaled to their own lattices. No measured binding energy was found. In cells of 1.5 to 2.25 times the area, those of 54 cases in wurtzites changed on average by 7% of their mean size (one more took another form), three in PbTiO₃ by 27% and nine in HfO₂ by 23%."], "members": [{"member": "HfO₂", "note": "From 2 of its places all or part of the flat wall leant or moved, as it relaxed or in the search for lower forms.", "r²SCAN+rVV10": 0.747, "r²SCAN": 0.699, "PBEsol": 0.717, "LDA": 0.765, "HSE06": 0.685}, {"member": "Hf₀.₅Zr₀.₅O₂ (ordered, in planes that alternate along c)", "note": "At 1 of its places the flat wall was no minimum, and all or part of it moved with no barrier.", "r²SCAN+rVV10": 0.738, "r²SCAN": 0.701, "PBEsol": 0.703, "LDA": 0.739, "HSE06": 0.689}, {"member": "ZrO₂", "note": "At 2 of its places the flat wall was no minimum, and all or part of it moved with no barrier.", "r²SCAN+rVV10": 0.648, "r²SCAN": 0.612, "PBEsol": 0.635, "LDA": 0.668, "HSE06": 0.625}], "agreement": {"margin": 0.02, "all methods": {"on_each_member's_sign": {"agree": 3, "disagree": 0}, "on_each_pair's_order": {"agree": 2, "disagree": 0, "too_close_to_tell": 1}}, "r²SCAN against r²SCAN+rVV10": {"on_each_member's_sign": {"agree": 3, "disagree": 0}, "on_each_pair's_order": {"agree": 2, "disagree": 0, "too_close_to_tell": 1}, "mean_difference": -0.0403, "mean_absolute_difference_as_percent_of_the_mean_size": 5.7, "mean_absolute_difference_in_changes_between_members_as_percent_of_their_mean_size": 12.1}, "PBEsol against r²SCAN+rVV10": {"on_each_member's_sign": {"agree": 3, "disagree": 0}, "on_each_pair's_order": {"agree": 2, "disagree": 0, "too_close_to_tell": 1}, "mean_difference": -0.026, "mean_absolute_difference_as_percent_of_the_mean_size": 3.7, "mean_absolute_difference_in_changes_between_members_as_percent_of_their_mean_size": 22.2}, "LDA against r²SCAN+rVV10": {"on_each_member's_sign": {"agree": 3, "disagree": 0}, "on_each_pair's_order": {"agree": 2, "disagree": 0, "too_close_to_tell": 1}, "mean_difference": 0.013, "mean_absolute_difference_as_percent_of_the_mean_size": 1.8, "mean_absolute_difference_in_changes_between_members_as_percent_of_their_mean_size": 19.2}, "HSE06 against r²SCAN+rVV10": {"on_each_member's_sign": {"agree": 3, "disagree": 0}, "on_each_pair's_order": {"agree": 2, "disagree": 0, "too_close_to_tell": 1}, "mean_difference": -0.0447, "mean_absolute_difference_as_percent_of_the_mean_size": 6.3, "mean_absolute_difference_in_changes_between_members_as_percent_of_their_mean_size": 39.4}}}, {"quantity": "the highest climb to pass the defect, in the harder direction, less the clean wall's barrier, in eV", "methods_and_checks": ["Plane-wave PAW DFT at 0 K in the DFT code. The structures are r²SCAN+rVV10's, and the other methods are single points on those, scaled to their own lattices. These barriers are for a periodic cell, and none has been checked against a measurement. In AlN eight defects' effects on one changed by 100% of their mean size, on average, in a cell of twice the area."], "members": [{"member": "HfO₂", "note": "From 2 of its places all or part of the flat wall leant or moved, as it relaxed or in the search for lower forms. Band 3 has a well on its way. Between its images the highest climbs, upwards and downwards, are 0.68 and 0.08 eV in r²SCAN+rVV10, while the other values count only its top and its ends. Switching carries one part of the defect along, and a wall that leaves it behind wasn't calculated.", "r²SCAN+rVV10": 1.008, "r²SCAN": 0.99, "PBEsol": 0.944, "LDA": 0.955, "HSE06": 0.981}, {"member": "Hf₀.₅Zr₀.₅O₂ (ordered, in planes that alternate along c)", "note": "At 1 of its places the flat wall was no minimum, and all or part of it moved with no barrier. Band 3 has a well on its way. Between its images the highest climbs, upwards and downwards, are 0.94 and 0.07 eV in r²SCAN+rVV10, while the other values count only its top and its ends. Switching carries one part of the defect along, and a wall that leaves it behind wasn't calculated.", "r²SCAN+rVV10": 0.985, "r²SCAN": 0.979, "PBEsol": 0.913, "LDA": 0.91, "HSE06": 0.973}, {"member": "ZrO₂", "note": "At 2 of its places the flat wall was no minimum, and all or part of it moved with no barrier. Switching carries one part of the defect along, and a wall that leaves it behind wasn't calculated.", "r²SCAN+rVV10": 0.921, "r²SCAN": 0.914, "PBEsol": 0.872, "LDA": 0.867, "HSE06": 0.932}], "agreement": {"margin": 0.02, "all methods": {"on_each_member's_sign": {"agree": 3, "disagree": 0}, "on_each_pair's_order": {"agree": 2, "disagree": 0, "too_close_to_tell": 1}}, "r²SCAN against r²SCAN+rVV10": {"on_each_member's_sign": {"agree": 3, "disagree": 0}, "on_each_pair's_order": {"agree": 2, "disagree": 0, "too_close_to_tell": 1}, "mean_difference": -0.0103, "mean_absolute_difference_as_percent_of_the_mean_size": 1.1, "mean_absolute_difference_in_changes_between_members_as_percent_of_their_mean_size": 13.8}, "PBEsol against r²SCAN+rVV10": {"on_each_member's_sign": {"agree": 3, "disagree": 0}, "on_each_pair's_order": {"agree": 3, "disagree": 0}, "mean_difference": -0.0617, "mean_absolute_difference_as_percent_of_the_mean_size": 6.3, "mean_absolute_difference_in_changes_between_members_as_percent_of_their_mean_size": 26.4}, "LDA against r²SCAN+rVV10": {"on_each_member's_sign": {"agree": 3, "disagree": 0}, "on_each_pair's_order": {"agree": 3, "disagree": 0}, "mean_difference": -0.0607, "mean_absolute_difference_as_percent_of_the_mean_size": 6.2, "mean_absolute_difference_in_changes_between_members_as_percent_of_their_mean_size": 25.3}, "HSE06 against r²SCAN+rVV10": {"on_each_member's_sign": {"agree": 3, "disagree": 0}, "on_each_pair's_order": {"agree": 2, "disagree": 0, "too_close_to_tell": 1}, "mean_difference": -0.00933, "mean_absolute_difference_as_percent_of_the_mean_size": 1.7, "mean_absolute_difference_in_changes_between_members_as_percent_of_their_mean_size": 43.7}}}]}